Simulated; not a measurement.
{"formula": "IrPdSi", "space_group": "Pnma", "property": "orbital make-up of the electronic states", "method": {"name": "r²SCAN, with Löwdin's projections of the states", "program": "our DFT code", "known_error": "In our tests on 61 crystals, our DFT code and VASP agreed within 0.05 eV on a centre and 1 point on a share nine times in ten, but another choice of orbitals often changes a share by 10 to 60% of itself, and typically moves a centre by 0.1 eV, or by 0.3 for an early metal's d and 0.7 for a metal's p."}, "notes": ["Our DFT code projects the states on free atoms' orbitals, made orthogonal by Löwdin's method, and our own script averages over energy, so counts and shares are approximate.", "A shell's centre is the mean energy of the middle 80% of its filled states, over all its element's atoms, and its marks are the means around their 10% and 90% points. Its count includes its share of the bonds, so a formally empty shell has one too.", "Energies are from the Fermi level, and states are counted down to −12 eV, or −17 for Si 3p. A shell may have gaps between its marks, so its centre is a mean and needn't be a level. Weight in a distant band can pull a mark far out, and the centre too.", "Densities of states are of both spins, and are converged to about 5%, except beside narrow peaks and in dips. Those at the Fermi level are averaged over about 0.1 eV, so beside a steep edge they take in its tail.", "The rest of the states lies in shells that aren't named, such as most elements' outer s, or in no orbital, as between the atoms. Most metals' empty p shells aren't projected on, so their neighbours' counts and shares take in part of that weight.", "These states are calculated without spin–orbit coupling, which would split Ir 5d."], "structure": {"cell": {"a": 6.117, "b": 3.894, "c": 7.124}, "sites": [["Ir", "4c", 0.1494, 0.25, 0.0684], ["Pd", "4c", 0.0373, 0.25, 0.6669], ["Si", "4c", 0.2646, 0.25, 0.381]], "relaxed_in": "r²SCAN", "starting_structure": "a guess, made by putting other elements into another crystal's structure, and relaxing or resizing it with learned potentials"}, "values": {"filled_shells": {"Ir 5d": {"electrons_per_atom": 8.2, "centre_eV": -3.37, "lower_mark_eV": -6.3, "upper_mark_eV": -1.0}, "Pd 4d": {"electrons_per_atom": 9.3, "centre_eV": -3.32, "lower_mark_eV": -5.6, "upper_mark_eV": -1.3}, "Si 3p": {"electrons_per_atom": 2.7, "centre_eV": -4.91, "lower_mark_eV": -7.0, "upper_mark_eV": -1.6}}, "states_at_the_fermi_level_per_eV_per_atom": 0.53, "mean_states_per_eV_per_atom_in_ranges_from_the_fermi_level": {"−1.5 to 0 eV": 0.72, "−0.3 to 0 eV": 0.52, "0 to 0.3 eV": 0.44, "0 to 1.5 eV": 0.27}, "shares_at_the_fermi_level_percent": {"Ir 5d": 48, "Pd 4d": 23, "Si 3p": 17, "the rest": 13}, "states_at_the_fermi_level_per_eV_per_atom_of_its_element": {"Ir 5d": 0.76, "Pd 4d": 0.37, "Si 3p": 0.26}}, "ground_state": {"method": "r²SCAN", "program": "our DFT code", "energy_above_hull_meV_per_atom": 21, "magnetic_order": "none"}, "notes_on_the_results": {"notes": ["Within 1.5 eV of the Fermi level the density of states, per eV and atom and averaged over about 0.1 eV, is highest (1.37) at −1.40 eV. Within 1.5 eV of the Fermi level it is lowest (0.13) at +1.30 eV."]}, "run_times": {"this_property": ["Our DFT code, r²SCAN single point with density of states (12 atoms, 270 k-points, 1,683-point k-mesh for the density of states): 21 s on 16 vCPUs (AMD EPYC)."]}}